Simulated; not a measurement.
{"formula": "Nb2Te9", "space_group": "P-1", "property": "band gap", "method": {"name": "HSE06, without phonons or spin–orbit coupling, but for the values that name the coupling", "program": "dft"}, "notes": ["HSE06's band edges were sought on its k-mesh, at points where the ground state's bands lie at or near their edges, and where its own levels pointed to a narrower gap. So a place that symmetry doesn't fix is usually taken from those bands, and is only rough.", "The change that spin–orbit coupling makes to the gap is from HSE06 made self-consistent with it.", "Coordinates of k are in the reciprocal axes of the conventional cell."], "values": {"band_gap_eV": 0.94, "gap_type": "indirect", "valence_top_at": "zone-boundary point k = (0, 0.5, −0.5)", "conduction_bottom_at": "near k = (0.4, 0.34, −0.57)", "least_direct_gap_eV": 1.02, "least_direct_gap_at": "near k = (0.43, 0.4, −0.48)", "band_gap_with_spin_orbit_eV": 0.91, "least_direct_gap_with_spin_orbit_eV": 1.0}, "structure": {"cell": {"a": 9.001, "b": 8.99, "c": 9.113, "alpha": 99.9, "beta": 94.48, "gamma": 92.22}, "sites": [["Nb", "2i", 0.0796, 0.1341, 0.1021], ["Nb", "2i", 0.4158, 0.4022, 0.3665], ["Te", "2i", 0.0616, 0.5932, 0.7794], ["Te", "2i", 0.076, 0.8349, 0.1736], ["Te", "2i", 0.1202, 0.2803, 0.4201], ["Te", "2i", 0.1773, 0.0157, 0.815], ["Te", "2i", 0.2347, 0.4225, 0.0908], ["Te", "2i", 0.3058, 0.6798, 0.5111], ["Te", "2i", 0.3909, 0.0866, 0.203], ["Te", "2i", 0.4565, 0.3074, 0.6518], ["Te", "2i", 0.4606, 0.6914, 0.9144]], "relaxed_in": "r²SCAN+rVV10", "starting_structure": "a guess, made by putting other elements into another crystal's structure, and relaxing or resizing it with learned potentials"}, "ground_state": {"method": "r²SCAN+rVV10", "program": "dft", "energy_above_hull_meV_per_atom": 19, "band_gap_eV": 0.54, "band_gap_with_spin_orbit_eV": 0.52, "magnetic_order": "none"}, "notes_on_the_results": {"notes": ["At their nearest, the two edges' k-points lie 0.30 Å⁻¹ apart."], "on_the_method": {"known_error": "In our tests on 27 semiconductors to which it gave under 1 eV, HSE06 missed the measured gap by 0.2 eV on average."}}, "run_times": {"this_property": ["HSE06 single point with band energies, 2 runs (22 atoms): 48 s (8 k-points, bands at 3 k-points) and 85 s (12 k-points, bands at 9 k-points) on 32 vCPUs (AMD EPYC).", "HSE06 single point (22 atoms, 12 k-points): 2.7 min on 32 vCPUs (AMD EPYC).", "HSE06+SOC single point with band energies (22 atoms, 8 k-points, bands at 3 k-points): 8.1 min on 32 vCPUs (Intel Xeon).", "Together these used 7.0 vCPU-hours."]}}